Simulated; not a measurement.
{"formula": "VPt5Ge", "space_group": "P4/mmm", "property": "plasma frequency and Fermi velocity", "method": {"name": "r²SCAN", "program": "The DFT code and BoltzTraP2 26.3.1", "known_error": "In our tests on 28 metals, its plasma frequencies missed the measured ones by 13% in the median and were mostly too high, most of all in the magnets Fe and FeSn, at 1.7 and 2.6 times the measured."}, "notes": ["BoltzTraP2 interpolated the bands from 192 irreducible k-points. The sums over the Fermi surface are at 300 K, without spin–orbit coupling. The plasma frequency is Drude's, unscreened. All electrons are taken to have one mean free path λ, which isn't calculated. Correlations that make electrons heavier are left out.", "These are the figures of the magnetic order that is given, and can change much with that order.", "The remaining notes are on the crystal's structure and ground state.", "r²SCAN can give a metal moments that are too large, or that the real one lacks, and can choose the wrong order."], "caution": "The crystal's structure or ground state is in some doubt; see the notes after the results.", "values": {"plasma_frequency_eV": 3.76, "rms_fermi_velocity_1e5_m_per_s": 5.67, "resistivity_times_mean_free_path_1e-16_ohm_m2": 21.4, "lowest_plasma_frequency_eV": 2.75, "highest_plasma_frequency_eV": 4.17, "resistivity_times_mean_free_path_along_best_axis_1e-16_ohm_m2": 16.8, "resistivity_times_mean_free_path_along_worst_axis_1e-16_ohm_m2": 48.1, "spin_polarisation_of_current_percent": 12}, "structure": {"cell": {"a": 3.945, "c": 7.001}, "sites": [["V", "1a", 0, 0, 0], ["Pt", "1c", 0.5, 0.5, 0], ["Pt", "4i", 0, 0.5, 0.2745], ["Ge", "1d", 0.5, 0.5, 0.5]], "relaxed_in": "r²SCAN", "starting_structure": "a guess, made by putting other elements into another crystal's structure, and relaxing or resizing it with learned potentials"}, "ground_state": {"method": "r²SCAN", "program": "dft", "energy_above_hull_meV_per_atom": 0, "magnetic_order": "ferromagnetic", "kind_of_order_is_decided_in_this_method": false}, "notes_on_the_results": {"notes": ["The plasma frequency is 4.17 eV in the ab plane and 2.75 along c, with a root mean square of 3.76.", "The resistivity times λ is 16.8 × 10⁻¹⁶ Ω m² in the ab plane and 48.1 along c, with a harmonic mean of 21.4.", "The mean plasma frequency is 2.82 eV for the majority spin and 2.49 eV for the minority spin, which add in squares. In these sums the two spins have 0.20 and 0.07 states per eV and atom, with root-mean-square velocities of 4.92 and 7.50 × 10⁵ m/s. With one relaxation time, the current's spin polarisation is 12%, in favour of the majority spin.", "The remaining notes are on the crystal's structure and ground state.", "The magnetic order is undecided, since the lowest states are too close to rank with confidence."]}, "run_times": {"this_property": ["r²SCAN single point with band energies, 3 runs (7 atoms, 784 k-points, spin-polarised): from 15 s (bands at 75 k-points) to 27 s (bands at 320 k-points) on 16 vCPUs (AMD EPYC), summing to 57 s.", "BoltzTraP2, band interpolation and Boltzmann transport, 2 runs (7 atoms, 12 bands): 10 s (75 irreducible k-points) and 15 s (192 irreducible k-points) on 4 vCPUs (AMD EPYC).", "Together these used 17 vCPU-minutes."]}}